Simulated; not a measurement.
{"series": "Pd clusters on monolayer 1T-HfS₂", "what_changes": "the number of atoms", "about": "These values are gathered from the members' own records, and the series may have further members that aren't given here. A pair of members is compared in the methods that have both. The methods disagree on it if two put it in opposite orders, each by more than any stated margin, and it's otherwise too close to tell if one is within that margin. Signs are counted likewise. A percentage is null where the mean size is within the margin. Agreement between methods doesn't show that they're right.", "quantities": [{"quantity": "binding of the last atom, against a lone adatom, in eV", "methods_and_checks": ["Slab DFT in our DFT code, on the lowest flat and heaped clusters that a search with learned potentials and DFT found. Each semilocal method relaxed those, and any hybrid's or VASP's values are single points. A positive binding is a gain. One that breaks or much stretches a bond of the slab counts as reacted, and is used only where no other was found, or where most clusters react. A cluster is heaped if an atom sits on top of others, or stands over 1.2 Å above one and clearly further from the slab, so an upright one counts. Any other is called flat, and can be tilted, puckered or even three-dimensional. Either may be a saddle. This method missed our own marks against measurements. In r²SCAN+rVV10, dimers' binding on metals had a median error of 47% (0.09 eV; always guessing the measured median gives 34%), too strong in 6 of 14, with the right sign in 10 of 11 changes over 0.1 eV. Lone atoms' binding, nearly all on metals, had a median error of 26% (0.53 eV; always guessing the measured median gives 15%), too strong in 21 of 26, with the right sign in 48 of 62 changes over 0.1 eV. Whether the flat cluster of six is the lower gave the observed wetting in 50 of 59 pairs, and wrongly said 'wets' in 9 and 'does not wet' in 0, while guessing that metals alone are wetted gets 50. No nitride, silica or passivated face was among these. The search can miss a form's lowest cluster, and the slab, its mesh or a sheet's cell can be too small. A search of twice the effort from another seed, on 25 random pairs whose surface mostly stays intact, ended over 0.1 eV lower for 8 of 129 structures and as much higher for 1 (by at most 1.2 eV, or 11% of that one's binding against free atoms). It found 6 forms that the first hadn't, and missed 3. With a denser mesh (and a metal one layer thicker) or a wider sheet, the binding per atom of 12 clusters of four against free atoms moved by at most 0.09 eV (2%). Heaped less flat moved by at most 0.11 eV (10% of its mean size), but for one case whose new search missed the lowest heap, by 2.0 eV."], "members": [{"member": "2 atoms", "note": "Its own record lists doubts.", "r²SCAN+rVV10": -0.57, "PBEsol": -0.77, "rev-vdW-DF2": -0.58, "HSE06+D3(BJ)": -0.58}, {"member": "3 atoms", "note": "Its own record lists doubts.", "r²SCAN+rVV10": 0.01, "PBEsol": -0.01, "rev-vdW-DF2": 0.0}, {"member": "4 atoms", "note": "Its own record lists doubts.", "r²SCAN+rVV10": -0.49, "PBEsol": -0.63, "rev-vdW-DF2": -0.52}, {"member": "5 atoms", "note": "Its own record lists doubts.", "r²SCAN+rVV10": -0.07, "PBEsol": -0.18, "rev-vdW-DF2": -0.06}, {"member": "6 atoms", "note": "Its own record lists doubts.", "r²SCAN+rVV10": -0.5, "PBEsol": -0.63, "rev-vdW-DF2": -0.51}], "agreement": {"margin": 0.05, "all methods": {"on_each_member's_sign": {"agree": 4, "disagree": 0, "too_close_to_tell": 1}, "on_each_pair's_order": {"agree": 9, "disagree": 0, "too_close_to_tell": 1}}, "PBEsol against r²SCAN+rVV10": {"on_each_member's_sign": {"agree": 4, "disagree": 0, "too_close_to_tell": 1}, "on_each_pair's_order": {"agree": 9, "disagree": 0, "too_close_to_tell": 1}, "mean_difference": -0.12, "mean_absolute_difference_as_percent_of_the_mean_size": 36.6, "mean_absolute_difference_in_changes_between_members_as_percent_of_their_mean_size": 24.5}, "rev-vdW-DF2 against r²SCAN+rVV10": {"on_each_member's_sign": {"agree": 4, "disagree": 0, "too_close_to_tell": 1}, "on_each_pair's_order": {"agree": 9, "disagree": 0, "too_close_to_tell": 1}, "mean_difference": -0.01, "mean_absolute_difference_as_percent_of_the_mean_size": 4.3, "mean_absolute_difference_in_changes_between_members_as_percent_of_their_mean_size": 5.0}}}, {"quantity": "energy per atom over the bulk metal, in eV", "methods_and_checks": ["Slab DFT in our DFT code, on the lowest flat and heaped clusters that a search with learned potentials and DFT found. Each semilocal method relaxed those, and any hybrid's or VASP's values are single points. A positive binding is a gain. One that breaks or much stretches a bond of the slab counts as reacted, and is used only where no other was found, or where most clusters react. A cluster is heaped if an atom sits on top of others, or stands over 1.2 Å above one and clearly further from the slab, so an upright one counts. Any other is called flat, and can be tilted, puckered or even three-dimensional. Either may be a saddle. This method missed our own marks against measurements. In r²SCAN+rVV10, dimers' binding on metals had a median error of 47% (0.09 eV; always guessing the measured median gives 34%), too strong in 6 of 14, with the right sign in 10 of 11 changes over 0.1 eV. Lone atoms' binding, nearly all on metals, had a median error of 26% (0.53 eV; always guessing the measured median gives 15%), too strong in 21 of 26, with the right sign in 48 of 62 changes over 0.1 eV. Whether the flat cluster of six is the lower gave the observed wetting in 50 of 59 pairs, and wrongly said 'wets' in 9 and 'does not wet' in 0, while guessing that metals alone are wetted gets 50. No nitride, silica or passivated face was among these. The search can miss a form's lowest cluster, and the slab, its mesh or a sheet's cell can be too small. A search of twice the effort from another seed, on 25 random pairs whose surface mostly stays intact, ended over 0.1 eV lower for 8 of 129 structures and as much higher for 1 (by at most 1.2 eV, or 11% of that one's binding against free atoms). It found 6 forms that the first hadn't, and missed 3. With a denser mesh (and a metal one layer thicker) or a wider sheet, the binding per atom of 12 clusters of four against free atoms moved by at most 0.09 eV (2%). Heaped less flat moved by at most 0.11 eV (10% of its mean size), but for one case whose new search missed the lowest heap, by 2.0 eV."], "members": [{"member": "2 atoms", "note": "Its own record lists doubts.", "r²SCAN+rVV10": 1.05, "PBEsol": 0.79, "rev-vdW-DF2": 0.91}, {"member": "3 atoms", "note": "Its own record lists doubts.", "r²SCAN+rVV10": 0.95, "PBEsol": 0.66, "rev-vdW-DF2": 0.82}, {"member": "4 atoms", "note": "Its own record lists doubts.", "r²SCAN+rVV10": 1.03, "PBEsol": 0.76, "rev-vdW-DF2": 0.9}, {"member": "5 atoms", "note": "Its own record lists doubts.", "r²SCAN+rVV10": 0.99, "PBEsol": 0.72, "rev-vdW-DF2": 0.85}, {"member": "6 atoms", "note": "Its own record lists doubts.", "r²SCAN+rVV10": 1.04, "PBEsol": 0.78, "rev-vdW-DF2": 0.9}], "agreement": {"margin": 0.04, "all methods": {"on_each_member's_sign": {"agree": 5, "disagree": 0}, "on_each_pair's_order": {"agree": 5, "disagree": 0, "too_close_to_tell": 5}}, "PBEsol against r²SCAN+rVV10": {"on_each_member's_sign": {"agree": 5, "disagree": 0}, "on_each_pair's_order": {"agree": 5, "disagree": 0, "too_close_to_tell": 5}, "mean_difference": -0.27, "mean_absolute_difference_as_percent_of_the_mean_size": 26.7, "mean_absolute_difference_in_changes_between_members_as_percent_of_their_mean_size": 28.0}, "rev-vdW-DF2 against r²SCAN+rVV10": {"on_each_member's_sign": {"agree": 5, "disagree": 0}, "on_each_pair's_order": {"agree": 5, "disagree": 0, "too_close_to_tell": 5}, "mean_difference": -0.136, "mean_absolute_difference_as_percent_of_the_mean_size": 13.4, "mean_absolute_difference_in_changes_between_members_as_percent_of_their_mean_size": 12.0}}}, {"quantity": "heaped less flat, for the whole cluster (positive if flat is lower), in eV", "methods_and_checks": ["Slab DFT in our DFT code, on the lowest flat and heaped clusters that a search with learned potentials and DFT found. Each semilocal method relaxed those, and any hybrid's or VASP's values are single points. A positive binding is a gain. One that breaks or much stretches a bond of the slab counts as reacted, and is used only where no other was found, or where most clusters react. A cluster is heaped if an atom sits on top of others, or stands over 1.2 Å above one and clearly further from the slab, so an upright one counts. Any other is called flat, and can be tilted, puckered or even three-dimensional. Either may be a saddle. This method missed our own marks against measurements. In r²SCAN+rVV10, dimers' binding on metals had a median error of 47% (0.09 eV; always guessing the measured median gives 34%), too strong in 6 of 14, with the right sign in 10 of 11 changes over 0.1 eV. Lone atoms' binding, nearly all on metals, had a median error of 26% (0.53 eV; always guessing the measured median gives 15%), too strong in 21 of 26, with the right sign in 48 of 62 changes over 0.1 eV. Whether the flat cluster of six is the lower gave the observed wetting in 50 of 59 pairs, and wrongly said 'wets' in 9 and 'does not wet' in 0, while guessing that metals alone are wetted gets 50. No nitride, silica or passivated face was among these. The search can miss a form's lowest cluster, and the slab, its mesh or a sheet's cell can be too small. A search of twice the effort from another seed, on 25 random pairs whose surface mostly stays intact, ended over 0.1 eV lower for 8 of 129 structures and as much higher for 1 (by at most 1.2 eV, or 11% of that one's binding against free atoms). It found 6 forms that the first hadn't, and missed 3. With a denser mesh (and a metal one layer thicker) or a wider sheet, the binding per atom of 12 clusters of four against free atoms moved by at most 0.09 eV (2%). Heaped less flat moved by at most 0.11 eV (10% of its mean size), but for one case whose new search missed the lowest heap, by 2.0 eV."], "members": [{"member": "4 atoms", "note": "Its own record lists doubts.", "r²SCAN+rVV10": 1.31, "PBEsol": 1.64, "rev-vdW-DF2": 1.23, "HSE06+D3(BJ)": 1.53}, {"member": "5 atoms", "note": "Its own record lists doubts.", "r²SCAN+rVV10": 1.19, "PBEsol": 1.44, "rev-vdW-DF2": 1.13}, {"member": "6 atoms", "note": "Its own record lists doubts.", "r²SCAN+rVV10": 0.09, "PBEsol": 0.31, "rev-vdW-DF2": 0.17, "HSE06+D3(BJ)": 0.17}], "agreement": {"margin": 0.05, "all methods": {"on_each_member's_sign": {"agree": 3, "disagree": 0}, "on_each_pair's_order": {"agree": 3, "disagree": 0}}, "PBEsol against r²SCAN+rVV10": {"on_each_member's_sign": {"agree": 3, "disagree": 0}, "on_each_pair's_order": {"agree": 3, "disagree": 0}, "mean_difference": 0.267, "mean_absolute_difference_as_percent_of_the_mean_size": 30.9, "mean_absolute_difference_in_changes_between_members_as_percent_of_their_mean_size": 9.0}, "rev-vdW-DF2 against r²SCAN+rVV10": {"on_each_member's_sign": {"agree": 3, "disagree": 0}, "on_each_pair's_order": {"agree": 3, "disagree": 0}, "mean_difference": -0.02, "mean_absolute_difference_as_percent_of_the_mean_size": 8.5, "mean_absolute_difference_in_changes_between_members_as_percent_of_their_mean_size": 13.1}, "HSE06+D3(BJ) against r²SCAN+rVV10": {"on_each_member's_sign": {"agree": 2, "disagree": 0}, "on_each_pair's_order": {"agree": 1, "disagree": 0}, "mean_difference": 0.15, "mean_absolute_difference_as_percent_of_the_mean_size": 21.4, "mean_absolute_difference_in_changes_between_members_as_percent_of_their_mean_size": 11.5}}}]}